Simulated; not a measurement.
{"formula": "Ag(AsF6)2", "space_group": "P-1", "property": "effective masses", "method": {"name": "r²SCAN+rVV10 without spin–orbit coupling or phonons, as the bare bands' conductivity masses, averaged over each edge's carriers at 300 K", "program": "The DFT code and BoltzTraP2 26.3.1", "known_error": "We have no test on magnets or on bands as narrow as its electrons' and holes', whose masses depend strongly on the functional, and whose real carriers often hop as small polarons."}, "notes": ["A carrier's mass is the harmonic mean over directions.", "The distance to the next band is the least at one k-point, among the states within 0.1 eV of the edge.", "A density-of-states mass is that of one band with both spins which would hold as many carriers.", "The moments are held in their order, which a real crystal may have lost at 300 K. Another order, even of nearly the same energy, can halve or double a heavy mass.", "Values are capped at 50 mₑ. A heavier mass is only rough, and the interpolation's noise can make it far too light.", "Coordinates of k are in the reciprocal axes of the conventional cell.", "The remaining notes are on the crystal's structure and ground state.", "Without a U, the gap in r²SCAN+rVV10 of a compound with moments on an open d shell can be several times too narrow.", "r²SCAN+rVV10 can choose the wrong magnetic order, or give one to a crystal that really has none."], "caution": "Some of these results are doubtful; see the notes after them.", "values": {"electron_mass_mₑ": 13, "electron_masses_by_direction_mₑ": {"at 2° from b": 5.2, "at 28° from the normal to the bc plane": 44, "at 7° from [1−11]": "over 50"}, "electron_mass_within_layers_mₑ": 9.4, "electron_density_of_states_mass_mₑ": 8.3, "effective_density_of_conduction_states_at_300_K_per_cm3": 6.1e+20, "conduction_bottom_at": "zone-boundary point k = (0.5, 0.5, 0)", "distance_to_the_next_conduction_band_of_its_spin_eV": 4.29, "distance_to_the_conduction_bottom_of_the_other_spin_eV": 3.82, "hole_mass_mₑ": 33, "hole_masses_by_direction_mₑ": {"at 9° from a": 17, "at 14° from the normal to the ac plane": 48, "at 12° from c": "over 50"}, "hole_mass_within_layers_mₑ": 26, "hole_density_of_states_mass_mₑ": 12, "effective_density_of_valence_states_at_300_K_per_cm3": 1.1e+21, "valence_top_at": "zone-boundary point k = (0.5, 0.5, 0.5)", "distance_to_the_next_valence_band_of_its_spin_eV": 0.67, "distance_to_the_valence_top_of_the_other_spin_eV": 0.18}, "structure": {"cell": {"a": 4.98, "b": 5.142, "c": 8.286, "alpha": 75.84, "beta": 88.8, "gamma": 67.5}, "sites": [["Ag", "1a", 0, 0, 0], ["As", "2i", 0.2451, 0.5225, 0.7332], ["F", "2i", 0.1174, 0.271, 0.2671], ["F", "2i", 0.1862, 0.2899, 0.6383], ["F", "2i", 0.2154, 0.2889, 0.9359], ["F", "2i", 0.2946, 0.7476, 0.5606], ["F", "2i", 0.3119, 0.7319, 0.8654], ["F", "2i", 0.3842, 0.688, 0.2285]], "relaxed_in": "r²SCAN+rVV10", "starting_structure": "a guess, made by putting other elements into another crystal's structure, and relaxing or resizing it with learned potentials"}, "ground_state": {"method": "r²SCAN+rVV10", "program": "dft", "energy_above_hull_meV_per_atom": 0, "magnetic_order": "ferromagnetic", "kind_of_order_is_decided_in_this_method": false}, "notes_on_the_results": {"notes": ["Electrons, whose edge lies at the zone-boundary point k = (0.5, 0.5, 0): 5.17 mₑ at 2° from b, 44.4 at 28° from the normal to the bc plane and 140 at 7° from [1−11], with a harmonic mean of 13.5. Within the layers the mass runs from 5.17 mₑ at 2° from b to 49.9 at 5° from the normal to the bc plane, with a harmonic mean of 9.37. Their density-of-states mass, that of one band with both spins which would hold as many carriers as all their valleys do, is 8.35 mₑ. At the edge's own wavevector, the next band of its spin lies 5.26 eV higher. Among the states within 0.1 eV of the edge, that vertical distance falls to about 4.29 eV. The other spin's edge lies about 3.82 eV higher.", "The valence band comes within 0.02 eV of its top at the zone-boundary point k = (0.5, 0.5, 0) too.", "Holes, whose edge lies at the zone-boundary point k = (0.5, 0.5, 0.5): 17.2 mₑ at 9° from a, 48.1 at 14° from the normal to the ac plane and 83 at 12° from c, with a harmonic mean of 33.0. Within the layers the mass runs from 17.4 mₑ at 6° from a to 52 at 16° from the normal to the ac plane, with a harmonic mean of 26.1, or 25.8 with the heavier counted as 50. Their band comes within 0.02 eV of that edge at the zone-boundary point k = (0.5, 0.5, 0), where the gap counts as direct. Their density-of-states mass, that of one band with both spins which would hold as many carriers as all their valleys do, is 12.5 mₑ. At the edge's own wavevector, the next band of its spin lies 0.75 eV lower. Among the states within 0.1 eV of the edge, that vertical distance falls to about 0.67 eV. The other spin's edge lies about 0.18 eV lower.", "The gap of these bands, 1.13 eV, is well under HSE06's, 2.99, so their edges may be other states than the real ones, or have other shapes.", "The remaining notes are on the crystal's structure and ground state.", "The magnetic order is undecided, since the lowest states are too close to rank with confidence."]}, "run_times": {"this_property": ["r²SCAN+rVV10 single point with band energies, 5 runs (15 atoms, 216 k-points, spin-polarised): from 21 s (bands at 1 k-point) to 38 s (bands at 320 k-points) on 16 vCPUs (AMD EPYC), summing to 2.6 min.", "BoltzTraP2, band interpolation and Boltzmann transport (15 atoms, 4 bands, 258 irreducible k-points): 6 s on 4 vCPUs (Intel Xeon).", "Together these used 41 vCPU-minutes."]}}